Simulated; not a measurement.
{"formula": "TiPd2Au2", "space_group": "C2/m", "property": "orbital make-up of the electronic states", "method": {"name": "r²SCAN, with Löwdin's projections of the states", "program": "our DFT code", "known_error": "In our tests on 61 crystals, our DFT code and VASP agreed within 0.05 eV on a centre and 1 point on a share nine times in ten, but another choice of orbitals often changes a share by 10 to 60% of itself, and typically moves a centre by 0.1 eV, or by 0.3 for an early metal's d and 0.7 for a metal's p."}, "notes": ["Our DFT code projects the states on free atoms' orbitals, made orthogonal by Löwdin's method, and our own script averages over energy, so counts and shares are approximate.", "A shell's centre is the mean energy of the middle 80% of its filled states, over all its element's atoms, and its marks are the means around their 10% and 90% points. Its count includes its share of the bonds, so a formally empty shell has one too.", "Energies are from the Fermi level, and states are counted down to −12 eV, or −17 for Ti 3d. A shell may have gaps between its marks, so its centre is a mean and needn't be a level. Weight in a distant band can pull a mark far out, and the centre too.", "Densities of states are of both spins, and are converged to about 5%, except beside narrow peaks and in dips. Those at the Fermi level are averaged over about 0.1 eV, so beside a steep edge they take in its tail.", "The rest of the states lies in shells that aren't named, such as most elements' outer s, or in no orbital, as between the atoms. Most metals' empty p shells aren't projected on, so their neighbours' counts and shares take in part of that weight.", "These states are calculated without spin–orbit coupling, which would split Au 5d."], "structure": {"cell": {"a": 8.945, "b": 3.88, "c": 6.342, "beta": 133.84}, "sites": [["Ti", "2a", 0, 0, 0], ["Pd", "4i", 0.4002, 0, 0.1893], ["Au", "4i", 0.2019, 0, 0.6051]], "relaxed_in": "r²SCAN", "starting_structure": "a guess, made by putting other elements into another crystal's structure, and relaxing or resizing it with learned potentials"}, "values": {"filled_shells": {"Ti 3d": {"electrons_per_atom": 2.7, "centre_eV": -2.17, "lower_mark_eV": -5.6, "upper_mark_eV": -0.2}, "Pd 4d": {"electrons_per_atom": 9.3, "centre_eV": -2.81, "lower_mark_eV": -5.2, "upper_mark_eV": -1.2}, "Au 5d": {"electrons_per_atom": 9.6, "centre_eV": -4.72, "lower_mark_eV": -6.2, "upper_mark_eV": -2.2}}, "states_at_the_fermi_level_per_eV_per_atom": 0.52, "mean_states_per_eV_per_atom_in_ranges_from_the_fermi_level": {"−1.5 to 0 eV": 0.78, "−0.3 to 0 eV": 0.57, "0 to 0.3 eV": 0.5, "0 to 1.5 eV": 0.77}, "shares_at_the_fermi_level_percent": {"Ti 3d": 45, "Pd 4d": 16, "Au 5d": 6, "the rest": 32}, "states_at_the_fermi_level_per_eV_per_atom_of_its_element": {"Ti 3d": 1.19, "Pd 4d": 0.21, "Au 5d": 0.076}}, "ground_state": {"method": "r²SCAN", "program": "our DFT code", "energy_above_hull_meV_per_atom": 0, "magnetic_order": "none"}, "notes_on_the_results": {"notes": ["Within 1.5 eV of the Fermi level the density of states, per eV and atom and averaged over about 0.1 eV, is highest (1.86) at +1.25 eV. Within 1.5 eV of the Fermi level it is lowest (0.25) at +0.80 eV."]}, "run_times": {"this_property": ["Our DFT code, r²SCAN single point with density of states (5 atoms, 11×11×11 k-mesh, 20×20×20 k-mesh for the density of states): 42 s on 16 vCPUs (AMD EPYC)."]}}